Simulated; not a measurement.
{"series": "Os in place of Al at the dislocations of Al", "what_changes": "the dislocation", "about": "These values are gathered from the members' own records, and the series may have further members that aren't given here. A pair of members is compared in the methods that have both. The methods disagree on it if two put it in opposite orders, each by more than any stated margin, and it's otherwise too close to tell if one is within that margin. Signs are counted likewise. A percentage is null where the mean size is within the margin. Agreement between methods doesn't show that they're right.", "quantities": [{"quantity": "the binding energy at the best place found, in eV (positive for attraction)", "methods_and_checks": ["Plane-wave PAW DFT, on periodic arrays of dislocations 1 to 4 nm apart. PBEsol relaxed the structures, or RPBE those of Fe, Co and Ni, and the other methods are single points. This kind of calculation narrowly missed its check against measurements. r²SCAN gave 9 of 13 bindings within a factor of 1.5 (median error 18%), while H in Al, N in Fe, O in Ta and Ag in Al were 36 to 70% too weak. Differences between like cases had 13 of 16 signs right, but a median error of 53%, where 50% was allowed. That covers only the hosts Al, Fe, Ni, Cu, Ag, Ta and W."], "members": [{"member": "1/2⟨110⟩ 60° dislocation", "PBEsol": 0.26, "r²SCAN": 0.23, "RPBE": 0.27}, {"member": "1/2⟨110⟩ edge dislocation", "PBEsol": 0.22, "r²SCAN": 0.19, "RPBE": 0.22}], "agreement": {"margin": 0.03, "all methods": {"on_each_member's_sign": {"agree": 2, "disagree": 0}, "on_each_pair's_order": {"agree": 1, "disagree": 0}}, "r²SCAN against PBEsol": {"on_each_member's_sign": {"agree": 2, "disagree": 0}, "on_each_pair's_order": {"agree": 1, "disagree": 0}, "mean_difference": -0.03, "mean_absolute_difference_as_percent_of_the_mean_size": 12.5, "mean_absolute_difference_in_changes_between_members_as_percent_of_their_mean_size": 0.0}, "RPBE against PBEsol": {"on_each_member's_sign": {"agree": 2, "disagree": 0}, "on_each_pair's_order": {"agree": 1, "disagree": 0}, "mean_difference": 0.005, "mean_absolute_difference_as_percent_of_the_mean_size": 2.1, "mean_absolute_difference_in_changes_between_members_as_percent_of_their_mean_size": 25.0}}}]}